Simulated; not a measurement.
{"series": "Pairs of N on a site of Si with a defect between the sites in silicon, at the charge +1", "what_changes": "the partner", "about": "These values are gathered from the members' own records, and the series may have further members that aren't given here. A pair of members is compared in the methods that have both. The methods disagree on it if two put it in opposite orders, each by more than any stated margin, and it's otherwise too close to tell if one is within that margin. Signs are counted likewise. A percentage is null where the mean size is within the margin. Agreement between methods doesn't show that they're right.", "quantities": [{"quantity": "the relaxation volume with the Fermi level tied to the conduction band's edge, in Å³", "methods_and_checks": ["Plane-wave PAW DFT, from supercells' stresses, with each method on its own lattice. Against measurements, and as a share of their mean size, HSE06 missed the volumes of 12 dopants in Si, Ge, GaAs and diamond by 20% on average, the pressure shifts of 16 levels in Si, Ge, GaAs and InP by 19%, and the traceless dipoles of 6 defects in Si and diamond by 26%, with every clear sign right. Most of those levels' shifts are largely the band's own. No other host was checked, and so no oxide or nitride."], "members": [{"member": "an interstitial C", "note": "At the charge +1 the added C has taken a site of Si, and the lattice nearby has made room for the Si that it ousted."}, {"member": "an interstitial Ni", "HSE06": -15.0, "DD-r²SCAN": -15.1, "r²SCAN": -15.3}, {"member": "an interstitial O", "HSE06": -18.5, "DD-r²SCAN": -17.8, "r²SCAN": -17.6}]}]}